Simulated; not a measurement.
{"material": "P4/nmm SnO(001) on Cmme Pb₂OClF(010)", "family": "junctions of semiconductors and insulators", "design": {"substrate": "Pb2OClF", "film": "SnO", "fit": 1}, "method": "One abrupt interface between two stoichiometric slabs in vacuum, at 0 K, with the film strained to the substrate. Indices are on the axes of each space group's standard setting. Each crystal was relaxed beforehand in r²SCAN+rVV10 in VASP. The learned potential PET-MAD ranked its faces and endings, and with D3 chose the arrangement, and but for magnetic metals and some other magnets set the film's thinning and inner displacements and each slab's far face, which DFT holds as they are. r²SCAN+rVV10 in our DFT code (PAW, 480 eV, dipole correction) relaxed up to 6 Å on each side of the interface, and the same atoms of each slab alone, for up to three pairs of endings. The values are those of the pair with the highest work of separation less the cost of its two cuts, which is the potential's less what the bare slabs gain in DFT. Band edges are those of the unstrained bulk crystals in HSE06, plus any spin–orbit shift from r²SCAN in VASP, lined up by the atoms' potentials in each slab's middle, and followed to the interface along any field there.", "check_against_measurements": {"summary": "The valence offsets were compared with published measurements on 103 pairs, whatever face was measured, and the conduction offsets on 40, many of them derived from measured gaps. They were 0.91 and 0.93 eV off (root mean square). Half of the valence offsets were within 0.38 eV, but 19 missed by over 1 eV, and the worst by 3.9 eV. Sorted afterwards, those with a face that is said to be made neutral by a partly filled plane, or with a warning of a field, did no better than predicting no change, and those with a gap of over 6 eV were about 1.2 eV off. The work and the dipole are unchecked. About a fifth of the library was added after this comparison: most of its magnets, ordered alloys and semimetals, every crystal of over 24 atoms, and those with Pr, Nd or a noble gas.", "properties": {"valence offset": {"bar": "missed, with a mean error in a change of 0.92 eV, against a bar of 0.35 and 1.76 for predicting no change", "least_change_taken_as_resolved": "0.95 eV"}, "conduction offset": {"bar": "missed, with a mean error in a change of 0.70 eV, against a bar of 0.35 and 1.42 for predicting no change", "least_change_taken_as_resolved": "0.95 eV"}}}, "known_limit": "Our DFT code often warns that a k-mesh, which is shifted off Γ, lacks the crystal's symmetry. For 107 bulk crystals with that warning, the HSE06 gaps were within 0.1 eV of VASP's. Its effect on the slabs is untested.", "warnings": ["Nothing tests how far the two crystals would react in time, or whether this interface could be grown. Other faces, endings or oxygen contents can give very different values."], "caution": "Some of these results are doubtful; see the notes after them.", "substrate": {"formula": "Pb2OClF", "space_group": "Cmme", "lattice_lengths_A": [5.727, 12.467, 5.735], "face": "(010)", "cells_in_the_ending": 1, "outer_planes_before_relaxing": "Cl, Pb₂ at 1.8 Å (the cut goes through a plane of Cl₂, and leaves it partly filled, with Cl)", "on_the_relaxed_bare_face": "each element's outermost atom lies at a depth of 0.0 Å for Cl, 1.4 Å for Pb, 2.7 Å for O and 2.7 Å for F", "hse06_gap_eV": 3.34, "r2scan_rvv10_gap_without_spin_orbit_coupling_eV": 2.87, "spin_orbit_coupling_included": true, "bare_ionisation_energy_eV": 7.21, "bare_electron_affinity_eV": 3.87}, "film": {"formula": "SnO", "space_group": "P4/nmm", "lattice_lengths_A": [3.797, 3.797, 4.771], "face": "(001)", "cells_in_the_ending": 1, "outer_planes_before_relaxing": "Sn, O₂ at 1.2 Å, Sn at 2.3 Å", "on_the_relaxed_bare_face": "each element's outermost atom lies at a depth of 0.0 Å for Sn and 1.2 Å for O", "note": "The lattice lengths are the unstrained crystal's, and the bare levels the strained film's.", "hse06_gap_eV": 0.24, "r2scan_rvv10_gap_without_spin_orbit_coupling_eV": -0.01, "spin_orbit_coupling_included": true, "bare_ionisation_energy_eV": 4.38, "bare_electron_affinity_eV": 4.14}, "fit": "5 cells of SnO(001) on 2 of Pb₂OClF(010), with [2-10] along [10-1], in 65.7 Å² and 160 atoms; the film is strained by −4.5% and −4.6% in the plane and +4.1% along its normal", "values": {"valence_offset_eV": 2.76, "conduction_offset_eV": -0.33, "work_of_separation_J_per_m2": 0.21, "shortest_distance_across_A": 3.12, "interface_dipole_eV": -0.06, "alignment": "straddling (type I), with the lower conduction edge in SnO and the higher valence edge in SnO"}, "standard_errors": {}, "definitions": {"valence_offset_eV": "The film's valence edge less the substrate's.", "conduction_offset_eV": "The film's conduction edge less the substrate's.", "work_of_separation_J_per_m2": "The energy to part the interface into two relaxed slabs, with the film still strained.", "shortest_distance_across_A": "The shortest distance between an atom of the substrate and one of the film.", "interface_dipole_eV": "How far joining raises the film's levels against the substrate's, from where a common vacuum level puts them."}, "search": ["the learned potential PET-MAD, with D3's dispersion, relaxed 32 placings, and has a work of separation of 0.17 J/m² for this one", "Pb₂OClF ends, before relaxing and in one cell of its face, in Cl, Pb₂ at 1.8 Å (the cut goes through a plane of Cl₂, and leaves it partly filled, with Cl)", "SnO ends, before relaxing and in one cell of its face, in Sn, O₂ at 1.2 Å, Sn at 2.3 Å"], "other_endings": [], "bonding": "shortest distance across 3.12 Å (Sn–Cl, the film's atom first); contacts within 1.17 times their covalent radii and 0.7 Å of both atoms' shortest: none", "structure": {"cell_A": [[5.727, 5.735, 0.0], [-5.727, 5.735, 0.0], [0.0, 0.0, 57.6]], "symbols": "Cl Pb Pb O O F F Pb Pb Cl Cl Pb Pb O O F F Pb Pb Cl Cl Pb Pb O O F F Pb Pb Cl Cl Pb Pb O O F F Pb Pb Cl Cl Pb Pb O O F F Pb Pb Cl Cl Pb Pb O O F F Pb Pb Cl Sn O O Sn Sn O O Sn Sn O O Sn Sn O O Sn Sn O O Sn Sn O O Sn Sn O O Sn Sn O O Sn Sn O O Sn Sn O O Sn Sn O O Sn Sn O O Sn Sn O O Sn Sn O O Sn Sn O O Sn Sn O O Sn Sn O O Sn Sn O O Sn Sn O O Sn Sn O O Sn Sn O O Sn Sn O O Sn Sn O O Sn Sn O O Sn Sn O O Sn", "substrate_atoms": 60, "positions_from_the_learned_potential_A": [[0.0, 4.5, 7.22], [2.86, 4.42, 8.69], [-0.0, 1.21, 8.64], [-4.28, 5.78, 9.97], [-1.45, 5.78, 9.97], [1.48, 2.91, 10.0], [-1.48, 8.64, 10.0], [-2.87, 7.03, 11.31], [-0.0, 4.5, 11.26], [2.86, 4.46, 13.13], [-0.0, 1.28, 13.13], [-0.0, 4.46, 14.95], [-2.86, 7.01, 14.95], [-1.43, 5.73, 16.25], [-4.29, 5.73, 16.25], [-1.43, 8.6, 16.25], [1.43, 2.87, 16.25], [-0.0, 1.27, 17.55], [2.86, 4.46, 17.55], [0.0, 4.46, 19.37], [-2.86, 7.01, 19.37], [2.88, 4.41, 21.16], [0.01, 1.22, 21.23], [-4.28, 5.68, 22.56], [-1.47, 5.7, 22.5], [1.54, 2.8, 22.49], [-1.45, 8.57, 22.61], [-2.84, 7.0, 23.84], [-0.01, 10.25, 23.87], [-0.11, 1.53, 25.02], [0.0, 10.24, 7.22], [-2.86, 4.42, 8.69], [-0.0, 6.95, 8.64], [1.45, 5.78, 9.97], [4.27, 5.78, 9.97], [1.48, 8.64, 10.0], [-1.48, 2.91, 10.0], [2.86, 7.03, 11.31], [-0.0, 10.23, 11.26], [-2.86, 4.46, 13.13], [0.0, 7.01, 13.13], [0.0, 10.2, 14.95], [2.86, 7.01, 14.95], [4.29, 5.73, 16.25], [1.43, 5.73, 16.25], [-1.43, 2.87, 16.25], [1.43, 8.6, 16.25], [0.0, 7.01, 17.55], [-2.86, 4.46, 17.55], [-0.0, 10.19, 19.37], [2.86, 7.01, 19.37], [-2.89, 4.45, 21.17], [-0.02, 6.97, 21.21], [1.45, 5.67, 22.43], [4.29, 5.65, 22.5], [1.4, 8.61, 22.5], [-1.5, 2.84, 22.4], [2.84, 7.05, 23.74], [0.01, 4.44, 23.78], [0.12, 6.84, 25.21], [1.61, 9.4, 50.38], [-0.11, 9.98, 49.16], [1.03, 7.68, 49.16], [-0.68, 8.26, 47.96], [1.61, 9.39, 45.17], [-0.1, 9.97, 43.96], [1.04, 7.67, 43.96], [-0.68, 8.25, 42.75], [1.61, 9.39, 40.2], [-0.1, 9.97, 38.99], [1.04, 7.67, 39.0], [-0.68, 8.25, 37.79], [1.61, 9.39, 35.24], [-0.1, 9.97, 34.03], [1.04, 7.67, 34.03], [-0.68, 8.25, 32.82], [1.66, 9.28, 30.14], [-0.13, 9.95, 29.24], [1.01, 7.75, 28.69], [-0.77, 8.47, 27.7], [-0.68, 2.52, 50.38], [-2.4, 3.09, 49.16], [4.47, 6.54, 49.16], [2.75, 7.11, 47.96], [-0.68, 2.51, 45.17], [-2.4, 3.08, 43.96], [4.48, 6.53, 43.96], [2.76, 7.1, 42.75], [-0.68, 2.51, 40.2], [-2.4, 3.08, 38.99], [4.48, 6.53, 39.0], [2.76, 7.1, 37.79], [-0.68, 2.51, 35.24], [-2.4, 3.08, 34.03], [4.48, 6.53, 34.03], [2.76, 7.1, 32.82], [-0.63, 2.49, 29.96], [-2.36, 3.02, 28.82], [4.51, 6.47, 28.8], [2.78, 7.1, 27.57], [0.46, 5.96, 50.38], [-1.26, 6.53, 49.16], [-0.11, 4.24, 49.16], [-1.83, 4.81, 47.96], [0.47, 5.95, 45.17], [-1.25, 6.53, 43.96], [-0.1, 4.23, 43.96], [-1.82, 4.81, 42.75], [0.47, 5.95, 40.2], [-1.25, 6.53, 38.99], [-0.1, 4.23, 39.0], [-1.82, 4.81, 37.79], [0.47, 5.95, 35.24], [-1.25, 6.53, 34.03], [-0.1, 4.23, 34.03], [-1.82, 4.81, 32.82], [0.41, 6.04, 29.94], [-1.33, 6.62, 28.72], [-0.11, 4.26, 28.76], [-1.9, 4.8, 27.62], [3.9, 4.81, 50.38], [2.18, 5.39, 49.16], [-2.4, 8.83, 49.16], [1.61, 3.67, 47.96], [3.9, 4.8, 45.17], [2.19, 5.38, 43.96], [-2.4, 8.82, 43.96], [1.61, 3.66, 42.75], [3.9, 4.8, 40.2], [2.19, 5.38, 38.99], [-2.4, 8.82, 39.0], [1.61, 3.66, 37.79], [3.9, 4.8, 35.24], [2.19, 5.38, 34.03], [-2.4, 8.82, 34.03], [1.61, 3.66, 32.82], [3.83, 4.91, 30.18], [2.15, 5.47, 28.83], [-2.49, 8.94, 29.05], [1.67, 3.69, 27.61], [-2.97, 7.11, 50.38], [1.03, 1.95, 49.16], [-3.55, 5.39, 49.16], [-5.27, 5.96, 47.96], [-2.97, 7.1, 45.17], [1.04, 1.94, 43.96], [-3.54, 5.38, 43.96], [-5.26, 5.95, 42.75], [-2.97, 7.1, 40.2], [1.04, 1.94, 38.99], [-3.54, 5.38, 39.0], [-5.26, 5.95, 37.79], [-2.97, 7.1, 35.24], [1.04, 1.94, 34.03], [-3.54, 5.38, 34.03], [-5.26, 5.95, 32.82], [-2.98, 7.11, 30.08], [1.09, 1.88, 28.72], [-3.49, 5.28, 29.04], [-5.21, 5.76, 27.74]], "relaxed_positions_A": [[0.0, 4.5, 7.22], [2.86, 4.42, 8.69], [-0.0, 1.21, 8.64], [-4.28, 5.78, 9.97], [-1.45, 5.78, 9.97], [1.48, 2.91, 10.0], [-1.48, 8.64, 10.0], [-2.87, 7.03, 11.31], [-0.0, 4.5, 11.26], [2.86, 4.46, 13.13], [0.0, 1.28, 13.13], [0.0, 4.46, 14.95], [-2.86, 7.01, 14.95], [-1.43, 5.73, 16.25], [-4.29, 5.73, 16.25], [-1.43, 8.6, 16.25], [1.43, 2.87, 16.25], [0.0, 1.27, 17.55], [2.86, 4.46, 17.55], [0.0, 4.46, 19.37], [-2.86, 7.01, 19.37], [2.89, 4.41, 21.16], [0.01, 1.22, 21.23], [-4.27, 5.68, 22.55], [-1.47, 5.7, 22.48], [1.55, 2.8, 22.48], [-1.45, 8.57, 22.58], [-2.84, 7.01, 23.82], [-0.01, 10.25, 23.85], [-0.11, 1.53, 25.0], [0.0, 10.24, 7.22], [-2.86, 4.42, 8.69], [-0.0, 6.95, 8.64], [1.45, 5.78, 9.97], [4.27, 5.78, 9.97], [1.48, 8.64, 10.0], [-1.48, 2.91, 10.0], [2.86, 7.03, 11.31], [-0.0, 10.23, 11.26], [-2.86, 4.46, 13.13], [0.0, 7.01, 13.13], [0.0, 10.2, 14.95], [2.86, 7.01, 14.95], [4.29, 5.73, 16.25], [1.43, 5.73, 16.25], [-1.43, 2.87, 16.25], [1.43, 8.6, 16.25], [0.0, 7.01, 17.55], [-2.86, 4.46, 17.55], [0.0, 10.19, 19.37], [2.86, 7.01, 19.37], [-2.89, 4.45, 21.16], [-0.01, 6.98, 21.21], [1.45, 5.67, 22.42], [4.29, 5.65, 22.5], [1.41, 8.61, 22.5], [-1.51, 2.84, 22.38], [2.84, 7.05, 23.74], [0.01, 4.45, 23.75], [0.13, 6.83, 25.22], [1.6, 9.41, 50.28], [-0.12, 9.99, 49.05], [1.02, 7.69, 49.06], [-0.69, 8.27, 47.85], [1.6, 9.4, 45.06], [-0.11, 9.98, 43.85], [1.03, 7.68, 43.85], [-0.69, 8.26, 42.65], [1.6, 9.4, 40.1], [-0.11, 9.98, 38.89], [1.03, 7.68, 38.89], [-0.69, 8.26, 37.68], [1.6, 9.4, 35.13], [-0.11, 9.98, 33.92], [1.03, 7.68, 33.93], [-0.69, 8.26, 32.72], [1.66, 9.29, 30.18], [-0.12, 9.96, 29.23], [1.01, 7.74, 28.71], [-0.77, 8.46, 27.72], [-0.69, 2.53, 50.28], [-2.41, 3.11, 49.05], [4.46, 6.55, 49.06], [2.74, 7.12, 47.85], [-0.69, 2.52, 45.06], [-2.4, 3.1, 43.85], [4.47, 6.54, 43.85], [2.75, 7.11, 42.65], [-0.69, 2.52, 40.1], [-2.4, 3.1, 38.89], [4.47, 6.54, 38.89], [2.75, 7.11, 37.68], [-0.69, 2.52, 35.13], [-2.4, 3.1, 33.92], [4.47, 6.54, 33.93], [2.75, 7.11, 32.72], [-0.63, 2.5, 29.98], [-2.37, 3.02, 28.84], [4.51, 6.48, 28.83], [2.79, 7.09, 27.6], [0.45, 5.97, 50.28], [-1.27, 6.55, 49.05], [-0.12, 4.25, 49.06], [-1.84, 4.83, 47.85], [0.46, 5.96, 45.06], [-1.26, 6.54, 43.85], [-0.11, 4.24, 43.85], [-1.83, 4.82, 42.65], [0.46, 5.96, 40.1], [-1.26, 6.54, 38.89], [-0.11, 4.24, 38.89], [-1.83, 4.82, 37.68], [0.46, 5.96, 35.13], [-1.26, 6.54, 33.92], [-0.11, 4.24, 33.93], [-1.83, 4.82, 32.72], [0.41, 6.03, 29.94], [-1.33, 6.61, 28.72], [-0.12, 4.26, 28.75], [-1.9, 4.8, 27.64], [3.89, 4.82, 50.28], [2.17, 5.4, 49.05], [-2.41, 8.84, 49.06], [1.6, 3.68, 47.85], [3.9, 4.82, 45.06], [2.18, 5.39, 43.85], [-2.4, 8.83, 43.85], [1.6, 3.67, 42.65], [3.9, 4.82, 40.1], [2.18, 5.39, 38.89], [-2.4, 8.83, 38.89], [1.6, 3.67, 37.68], [3.9, 4.82, 35.13], [2.18, 5.39, 33.92], [-2.4, 8.83, 33.93], [1.6, 3.67, 32.72], [3.84, 4.9, 30.21], [2.16, 5.47, 28.86], [-2.48, 8.93, 29.05], [1.67, 3.7, 27.64], [-2.98, 7.12, 50.28], [1.02, 1.96, 49.05], [-3.56, 5.4, 49.06], [-5.27, 5.97, 47.85], [-2.98, 7.11, 45.06], [1.03, 1.95, 43.85], [-3.55, 5.39, 43.85], [-5.27, 5.96, 42.65], [-2.98, 7.11, 40.1], [1.03, 1.95, 38.89], [-3.55, 5.39, 38.89], [-5.27, 5.96, 37.68], [-2.98, 7.11, 35.13], [1.03, 1.95, 33.92], [-3.55, 5.39, 33.93], [-5.27, 5.96, 32.72], [-2.98, 7.11, 30.1], [1.09, 1.89, 28.74], [-3.49, 5.29, 29.05], [-5.22, 5.77, 27.76]], "largest_force_eV_per_A": 0.073}, "notes_on_the_results": {"warnings": ["Pb₂OClF's bare levels, and so the dipole, are those of its partly filled plane, and may be far from a real surface's. So may the line-up, where the crystals hardly bond.", "Alone, the slab of SnO has states deep in its gap, as a face that isn't fully reconstructed does. Its bare levels, the dipole and the work may therefore be far from a real surface's, and so may the line-up where the crystals hardly bond.", "r²SCAN all but closes SnO's gap, so its edges are less sure.", "The joined cell has next to no gap in r²SCAN, so the offsets depend on how the states there are filled."]}, "run_times": ["structure search with the learned potential PET-MAD and D3 (160 atoms): 255 s on 16 vCPUs (Intel Xeon).", "r²SCAN+rVV10 potentials and edges of a bulk crystal in our DFT code, 2 runs (4 to 10 atoms): 7 to 8 s each on 16 vCPUs (AMD EPYC, Intel Xeon).", "HSE06 band edges of a bulk crystal in our DFT code, 2 runs (4 to 10 atoms): 8 s each on 16 vCPUs (AMD EPYC).", "r²SCAN+rVV10 relaxation of a slab in our DFT code, 3 runs (60 to 160 atoms): 49 to 357 s each on 16 vCPUs (Intel Xeon).", "r²SCAN+rVV10 single point of a slab in our DFT code (160 atoms): 310 s on 60 vCPUs (Intel Xeon).", "r²SCAN+rVV10 single point of a slab in our DFT code, 2 runs (60 to 100 atoms): 90 to 138 s each on 16 vCPUs (Intel Xeon)."]}